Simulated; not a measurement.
{"material": "P4₂/n Hf₃Ge(100) on P6₃mc ZnO(11-20)", "family": "metals on semiconductors and insulators", "design": {"substrate": "ZnO", "film": "Hf3Ge", "fit": 1}, "method": "One abrupt interface between two stoichiometric slabs in vacuum, at 0 K, with the film strained to the substrate. Indices are on the axes of each space group's standard setting. Each crystal was relaxed beforehand in r²SCAN+rVV10 in VASP. The learned potential PET-MAD ranked its faces and endings, and with D3 chose the arrangement, and but for magnetic metals and some other magnets set the film's thinning and inner displacements and each slab's far face, which DFT holds as they are. r²SCAN+rVV10 in our DFT code (PAW, 480 eV, dipole correction) relaxed up to 6 Å on each side of the interface, and the same atoms of each slab alone, for up to three pairs of endings. The values are those of the pair with the highest work of separation less the cost of its two cuts, which is the potential's less what the bare slabs gain in DFT. Band edges are those of the unstrained bulk crystals in HSE06, plus any spin–orbit shift from r²SCAN in VASP, lined up by the atoms' potentials in each slab's middle, and followed to the interface along any field there.", "check_against_measurements": {"summary": "The barriers were compared with published measurements on 249 pairs, whatever face was measured and with a pair's two barriers related by its measured gap, and were 0.45 eV off for electrons and 0.53 for holes (root mean square), with the largest misses on wide gaps. Their differences between two substrates under one metal beat predicting none, though for electrons only narrowly without the gaps of over 5 eV, but those between two metals on one substrate didn't: they were 0.44 eV off against 0.38, though 70% of those measured at 0.2 eV or more had the right sign. The works were compared with those of 62 pairs, mostly from liquid drops on ceramics or glass and then raised by 28% (the median by which the solid metals' calculated surface energies exceed their liquids' measured surface tensions), and were 0.76 J/m² too high on average, most of all on nitrides, SiC and diamond, and their differences were worse than predicting none (1.04 against 0.54 J/m²). The dipole is unchecked. Where two metals' barriers were calculated to differ by 0.65 eV or more, the measured difference was typically a third of that, so a ranking of metals is the calculation's, and may not hold in real contacts. The 25 electron barriers that were calculated at 0.6 eV or less, with 1.5 eV or more for holes, were 0.5 eV too low on average. About a fifth of the library was added after this comparison: most of its magnets, ordered alloys and semimetals, every crystal of over 24 atoms, and those with Pr, Nd or a noble gas. Eleven electron barriers with those metals, seven of them Cr's, were then 0.77 eV off, or 0.43 without Cr on BN, which was 2.2 eV too low. Three more were stopped unfinished.", "properties": {"electron barrier": {"bar": "missed, with an error in a change of substrate of 0.63 eV, against a bar of 0.40 and 1.31 for predicting no change", "least_change_taken_as_resolved": "0.65 eV"}, "hole barrier": {"bar": "missed, with an error in a change of substrate of 0.80 eV, against a bar of 0.40 and 1.71 for predicting no change", "least_change_taken_as_resolved": "0.8 eV"}}, "failed": {"a barrier's change between two metals on one substrate": "an error of 0.44 eV, against a bar of 0.40 and 0.38 for predicting no change", "work of separation": "an error in a change of 1.04 J/m², against a bar of 0.45 and 0.54 for predicting no change"}}, "known_limit": "Against measurements of liquid metals on crystals with a gap, this method's works of separation did worse than predicting no change. They are those of ideal, clean faces, and can be many times the measured ones, above all on diamond, SiC and nitrides.", "warnings": ["Only those faces of Hf₃Ge that have small cells were tried, so it may have one of lower energy.", "Nothing tests how far the two crystals would react in time, or whether this interface could be grown. Other faces, endings or oxygen contents can give very different values."], "caution": "Some of these results are doubtful; see the notes after them.", "substrate": {"formula": "ZnO", "space_group": "P6_3mc", "lattice_lengths_A": [3.232, 3.232, 5.202], "face": "(11-20)", "cells_in_the_ending": 1, "outer_planes_before_relaxing": "Zn₂O₂, Zn₂O₂ at 1.6 Å", "on_the_relaxed_bare_face": "each element's outermost atom lies at a depth of 0.0 Å for O and 0.2 Å for Zn", "hse06_gap_eV": 2.52, "r2scan_rvv10_gap_without_spin_orbit_coupling_eV": 1.19, "spin_orbit_coupling_included": true, "bare_ionisation_energy_eV": 7.14, "bare_electron_affinity_eV": 4.62}, "film": {"formula": "Hf3Ge", "space_group": "P4_2/n", "lattice_lengths_A": [10.888, 10.888, 5.394], "face": "(100)", "cells_in_the_ending": 1, "outer_planes_before_relaxing": "Hf₂, Hf at 0.6 Å, HfGe at 1.2 Å, Hf at 1.5 Å", "on_the_relaxed_bare_face": "each element's outermost atom lies at a depth of 0.0 Å for Hf and 1.0 Å for Ge", "note": "The lattice lengths are the unstrained crystal's, and the bare levels the strained film's.", "bare_work_function_eV": 3.63}, "fit": "1 cell of Hf₃Ge(100) on 2 of ZnO(11-20), with [001] along [0001], in 58.2 Å² and 160 atoms; the film is strained by +2.8% and −3.5% in the plane and +0.3% along its normal", "values": {"electron_barrier_eV": 0.02, "hole_barrier_eV": 2.5, "work_of_separation_J_per_m2": 3.43, "shortest_distance_across_A": 1.95, "interface_dipole_eV": -1.01}, "standard_errors": {"electron_barrier_eV": 0.2, "hole_barrier_eV": 0.2, "interface_dipole_eV": 0.2}, "definitions": {"electron_barrier_eV": "The substrate's conduction edge less the Fermi level.", "hole_barrier_eV": "The Fermi level less the substrate's valence edge.", "work_of_separation_J_per_m2": "The energy to part the interface into two relaxed slabs, with the film still strained.", "shortest_distance_across_A": "The shortest distance between an atom of the substrate and one of the film.", "interface_dipole_eV": "How far joining raises the film's levels against the substrate's, from where a common vacuum level puts them.", "standard_errors": "Rough allowances for tied endings, a field in a slab, charge in r²SCAN's bands or a semimetal's gap on the k-mesh. They aren't statistical, and leave out the method's own error."}, "search": ["the learned potential PET-MAD, with D3's dispersion, relaxed 48 placings of 3 pairs of endings, and has a work of separation of 3.38 J/m² for this one", "ZnO ends, before relaxing and in one cell of its face, in Zn₂O₂, Zn₂O₂ at 1.6 Å", "Hf₃Ge ends, before relaxing and in one cell of its face, in Hf₂, Hf at 0.6 Å, HfGe at 1.2 Å, Hf at 1.5 Å"], "other_endings": ["in the same DFT with Hf₃Ge ending in HfGe, Hf₂ at 0.7 Å, Hf at 1.2 Å, HfGe at 1.8 Å, which ranks 0.38 J/m² behind: electron barrier −0.04 eV, hole barrier 2.56 eV, dipole −0.89 eV and work of separation 3.02 J/m², with a bare work function of 3.69 eV for Hf₃Ge and Hf–O nearest across (its joined cell's furthest atom, of Zn, moved 1.14 Å; less sure, for charge in r²SCAN's own bands and a negative barrier)", "in the same DFT with Hf₃Ge ending in HfGe, HfGe at 0.8 Å, Hf₂ at 1.5 Å, Hf at 2.0 Å, which ranks 0.80 J/m² behind: electron barrier −0.37 eV, hole barrier 2.89 eV, dipole −0.18 eV and work of separation 2.63 J/m², with a bare work function of 4.07 eV for Hf₃Ge and Hf–O nearest across (its joined cell's furthest atom, of Zn, moved 1.12 Å; less sure, for charge in r²SCAN's own bands and a negative barrier)"], "bonding": "shortest distance across 1.95 Å (Hf–O, the film's atom first); contacts within 1.17 times their covalent radii and 0.7 Å of both atoms' shortest: Hf–O 8.6 per nm² at 1.95–2.14 Å, Hf–Zn 6.9 per nm² at 2.81–3.32 Å", "structure": {"cell_A": [[5.202, 0.0, 0.0], [0.0, 11.196, 0.0], [0.0, 0.0, 51.2]], "symbols": "Zn Zn O O Zn Zn O O Zn Zn O O Zn Zn O O Zn Zn O O Zn Zn O O Zn Zn O O Zn Zn O O Zn Zn O O Zn Zn O O Zn Zn O O Zn Zn O O Zn Zn O O Zn Zn O O Zn Zn O O Zn Zn O O Zn Zn O O Zn Zn O O Zn Zn O O Zn Zn O O Zn Zn O O Zn Zn O O Zn Zn O O Zn Zn O O Zn Zn O O Zn Zn O O Zn Zn O O Zn Zn O O Ge Hf Hf Ge Hf Hf Hf Hf Ge Hf Hf Ge Hf Hf Hf Hf Ge Hf Hf Ge Hf Hf Hf Hf Ge Hf Hf Ge Hf Hf Hf Hf Ge Hf Hf Ge Hf Hf Hf Hf Ge Hf Hf Ge Hf Hf Hf Hf", "substrate_atoms": 112, "positions_from_the_learned_potential_A": [[5.06, 0.71, 6.8], [2.47, 4.9, 6.81], [3.24, 0.98, 6.56], [0.64, 4.63, 6.56], [5.2, 3.69, 8.13], [2.6, 1.91, 8.13], [3.23, 3.76, 8.18], [0.63, 1.84, 8.18], [5.19, 0.92, 9.81], [2.59, 4.68, 9.81], [3.22, 0.95, 9.78], [0.62, 4.65, 9.78], [0.0, 3.73, 11.4], [2.6, 1.87, 11.4], [3.23, 3.73, 11.4], [0.63, 1.87, 11.4], [0.0, 0.93, 13.01], [2.6, 4.66, 13.01], [3.23, 0.93, 13.01], [0.63, 4.66, 13.01], [0.0, 3.73, 14.63], [2.6, 1.87, 14.63], [3.23, 3.73, 14.63], [0.63, 1.87, 14.63], [0.0, 0.93, 16.25], [2.6, 4.66, 16.25], [3.23, 0.93, 16.25], [0.63, 4.66, 16.25], [0.0, 3.73, 17.86], [2.6, 1.87, 17.86], [3.23, 3.73, 17.86], [0.63, 1.87, 17.86], [0.0, 0.93, 19.48], [2.6, 4.66, 19.48], [3.23, 0.93, 19.48], [0.63, 4.66, 19.48], [0.0, 3.73, 21.09], [2.6, 1.87, 21.09], [3.23, 3.73, 21.09], [0.63, 1.87, 21.09], [0.0, 0.97, 22.72], [2.58, 4.59, 22.75], [3.22, 0.98, 22.79], [0.6, 4.62, 22.77], [5.13, 3.7, 24.36], [2.63, 1.79, 24.48], [3.16, 3.68, 24.44], [0.65, 1.89, 24.35], [0.06, 1.06, 25.98], [2.41, 4.55, 26.01], [3.29, 0.93, 26.21], [0.45, 4.65, 26.03], [4.91, 4.26, 27.83], [3.78, 0.77, 28.29], [2.78, 4.06, 28.01], [0.38, 2.19, 27.58], [5.06, 6.31, 6.8], [2.47, 10.49, 6.81], [3.24, 6.58, 6.56], [0.64, 10.23, 6.56], [5.2, 9.29, 8.13], [2.6, 7.51, 8.13], [3.23, 9.36, 8.18], [0.63, 7.44, 8.18], [5.19, 6.51, 9.81], [2.59, 10.28, 9.81], [3.22, 6.55, 9.78], [0.62, 10.25, 9.78], [0.0, 9.33, 11.4], [2.6, 7.46, 11.4], [3.23, 9.33, 11.4], [0.63, 7.46, 11.4], [0.0, 6.53, 13.01], [2.6, 10.26, 13.01], [3.23, 6.53, 13.01], [0.63, 10.26, 13.01], [0.0, 9.33, 14.63], [2.6, 7.46, 14.63], [3.23, 9.33, 14.63], [0.63, 7.46, 14.63], [0.0, 6.53, 16.25], [2.6, 10.26, 16.25], [3.23, 6.53, 16.25], [0.63, 10.26, 16.25], [0.0, 9.33, 17.86], [2.6, 7.46, 17.86], [3.23, 9.33, 17.86], [0.63, 7.46, 17.86], [0.0, 6.53, 19.48], [2.6, 10.26, 19.48], [3.23, 6.53, 19.48], [0.63, 10.26, 19.48], [0.0, 9.33, 21.09], [2.6, 7.46, 21.09], [3.23, 9.33, 21.09], [0.63, 7.46, 21.09], [5.16, 6.46, 22.6], [2.59, 10.32, 22.65], [3.2, 6.45, 22.66], [0.63, 10.31, 22.68], [5.19, 9.37, 24.27], [2.55, 7.49, 24.18], [3.22, 9.33, 24.24], [0.6, 7.51, 24.14], [5.12, 6.47, 25.6], [2.61, 10.34, 25.79], [3.17, 6.36, 25.68], [0.65, 10.38, 25.85], [0.15, 9.56, 27.5], [2.78, 7.18, 27.32], [3.26, 9.16, 27.21], [0.71, 7.57, 27.01], [1.61, 5.55, 44.64], [4.2, 6.33, 44.43], [4.17, 9.49, 43.88], [1.53, 10.3, 43.85], [2.8, 3.52, 43.21], [0.33, 1.43, 42.93], [1.69, 7.7, 42.92], [0.31, 4.84, 42.22], [4.34, 7.53, 42.01], [2.96, 0.4, 41.9], [0.35, 10.02, 41.17], [4.12, 2.84, 40.98], [2.93, 5.53, 40.81], [1.54, 2.67, 40.29], [3.04, 8.91, 39.94], [0.44, 6.82, 39.65], [1.82, 0.11, 39.23], [4.39, 0.85, 39.08], [4.39, 3.93, 38.48], [1.83, 4.68, 38.33], [0.48, 9.17, 37.9], [3.07, 7.06, 37.64], [1.53, 2.09, 37.28], [2.97, 10.43, 36.8], [4.1, 1.93, 36.54], [0.37, 5.97, 36.41], [2.94, 4.41, 35.69], [4.41, 8.45, 35.57], [0.33, 11.15, 35.31], [1.77, 8.3, 34.83], [0.25, 3.31, 34.47], [2.82, 1.24, 34.23], [1.49, 5.69, 33.73], [4.13, 6.44, 33.62], [4.13, 9.54, 33.03], [1.51, 10.29, 32.9], [2.83, 3.6, 32.42], [0.34, 1.49, 32.23], [1.7, 7.69, 31.82], [0.36, 4.86, 31.11], [4.3, 7.54, 31.13], [2.96, 0.45, 30.96], [0.38, 10.15, 30.31], [4.19, 2.75, 30.24], [2.95, 5.43, 29.63], [1.59, 2.6, 29.06], [3.01, 9.13, 29.18], [0.46, 7.13, 28.9]], "relaxed_positions_A": [[5.06, 0.71, 6.8], [2.47, 4.9, 6.81], [3.24, 0.98, 6.56], [0.64, 4.63, 6.56], [5.2, 3.69, 8.13], [2.6, 1.91, 8.13], [3.23, 3.76, 8.18], [0.63, 1.84, 8.18], [5.19, 0.92, 9.81], [2.59, 4.68, 9.81], [3.22, 0.95, 9.78], [0.62, 4.65, 9.78], [0.0, 3.73, 11.4], [2.6, 1.87, 11.4], [3.23, 3.73, 11.4], [0.63, 1.87, 11.4], [0.0, 0.93, 13.01], [2.6, 4.66, 13.01], [3.23, 0.93, 13.01], [0.63, 4.66, 13.01], [0.0, 3.73, 14.63], [2.6, 1.87, 14.63], [3.23, 3.73, 14.63], [0.63, 1.87, 14.63], [0.0, 0.93, 16.25], [2.6, 4.66, 16.25], [3.23, 0.93, 16.25], [0.63, 4.66, 16.25], [0.0, 3.73, 17.86], [2.6, 1.87, 17.86], [3.23, 3.73, 17.86], [0.63, 1.87, 17.86], [0.0, 0.93, 19.48], [2.6, 4.66, 19.48], [3.23, 0.93, 19.48], [0.63, 4.66, 19.48], [0.0, 3.73, 21.09], [2.6, 1.87, 21.09], [3.23, 3.73, 21.09], [0.63, 1.87, 21.09], [0.01, 0.97, 22.73], [2.58, 4.59, 22.76], [3.23, 0.98, 22.77], [0.6, 4.62, 22.76], [5.14, 3.71, 24.39], [2.64, 1.79, 24.49], [3.16, 3.68, 24.44], [0.67, 1.9, 24.33], [0.08, 1.08, 25.98], [2.43, 4.54, 26.04], [3.31, 0.93, 26.17], [0.47, 4.64, 26.05], [4.96, 4.32, 27.9], [3.77, 0.73, 28.27], [2.78, 4.04, 28.01], [0.38, 2.17, 27.59], [5.06, 6.31, 6.8], [2.47, 10.49, 6.81], [3.24, 6.58, 6.56], [0.64, 10.23, 6.56], [5.2, 9.29, 8.13], [2.6, 7.51, 8.13], [3.23, 9.36, 8.18], [0.63, 7.44, 8.18], [5.19, 6.51, 9.81], [2.59, 10.28, 9.81], [3.22, 6.55, 9.78], [0.62, 10.25, 9.78], [0.0, 9.33, 11.4], [2.6, 7.46, 11.4], [3.23, 9.33, 11.4], [0.63, 7.46, 11.4], [0.0, 6.53, 13.01], [2.6, 10.26, 13.01], [3.23, 6.53, 13.01], [0.63, 10.26, 13.01], [0.0, 9.33, 14.63], [2.6, 7.46, 14.63], [3.23, 9.33, 14.63], [0.63, 7.46, 14.63], [0.0, 6.53, 16.25], [2.6, 10.26, 16.25], [3.23, 6.53, 16.25], [0.63, 10.26, 16.25], [0.0, 9.33, 17.86], [2.6, 7.46, 17.86], [3.23, 9.33, 17.86], [0.63, 7.46, 17.86], [0.0, 6.53, 19.48], [2.6, 10.26, 19.48], [3.23, 6.53, 19.48], [0.63, 10.26, 19.48], [0.0, 9.33, 21.09], [2.6, 7.46, 21.09], [3.23, 9.33, 21.09], [0.63, 7.46, 21.09], [5.16, 6.47, 22.62], [2.59, 10.32, 22.66], [3.2, 6.45, 22.65], [0.63, 10.31, 22.68], [5.19, 9.37, 24.28], [2.56, 7.49, 24.2], [3.22, 9.33, 24.23], [0.6, 7.51, 24.14], [5.15, 6.47, 25.63], [2.62, 10.33, 25.8], [3.19, 6.35, 25.67], [0.66, 10.4, 25.83], [0.2, 9.6, 27.52], [2.83, 7.16, 27.34], [3.27, 9.14, 27.18], [0.76, 7.58, 27.01], [1.59, 5.56, 44.64], [4.18, 6.34, 44.42], [4.15, 9.5, 43.87], [1.51, 10.31, 43.85], [2.78, 3.53, 43.21], [0.31, 1.44, 42.92], [1.67, 7.71, 42.91], [0.29, 4.85, 42.21], [4.32, 7.54, 42.0], [2.94, 0.41, 41.89], [0.33, 10.03, 41.17], [4.1, 2.85, 40.98], [2.91, 5.54, 40.8], [1.52, 2.69, 40.29], [3.02, 8.92, 39.93], [0.42, 6.83, 39.64], [1.81, 0.12, 39.22], [4.37, 0.86, 39.08], [4.37, 3.95, 38.48], [1.81, 4.7, 38.33], [0.46, 9.18, 37.9], [3.05, 7.07, 37.63], [1.51, 2.11, 37.27], [2.95, 10.45, 36.79], [4.08, 1.94, 36.54], [0.35, 5.98, 36.4], [2.92, 4.42, 35.69], [4.39, 8.46, 35.56], [0.32, 11.16, 35.3], [1.75, 8.31, 34.82], [0.23, 3.33, 34.46], [2.8, 1.25, 34.22], [1.45, 5.71, 33.72], [4.1, 6.44, 33.62], [4.11, 9.55, 33.02], [1.49, 10.27, 32.88], [2.86, 3.64, 32.43], [0.32, 1.46, 32.25], [1.7, 7.68, 31.78], [0.34, 4.86, 31.12], [4.29, 7.55, 31.12], [2.97, 0.43, 30.96], [0.4, 10.16, 30.28], [4.23, 2.71, 30.27], [2.95, 5.41, 29.62], [1.6, 2.58, 29.05], [3.02, 9.15, 29.15], [0.48, 7.19, 28.9]], "largest_force_eV_per_A": 0.017}, "notes_on_the_results": {"warnings": ["The Fermi level has reached r²SCAN's own conduction band, whose carriers hold it back, so the barriers are less sure. The edges are read just behind the relaxed atoms.", "The joined cell has rearranged, moving an atom of Zn in ZnO by 1.8 Å, and another search could end elsewhere."]}, "run_times": ["structure search with the learned potential PET-MAD and D3 (160 atoms): 322 s on 16 vCPUs (Intel Xeon).", "r²SCAN+rVV10 potentials and edges of a bulk crystal in our DFT code (4 atoms): 4 s on 16 vCPUs (AMD EPYC).", "HSE06 band edges of a bulk crystal in our DFT code (4 atoms): 13 s on 16 vCPUs (Intel Xeon).", "r²SCAN+rVV10 relaxation of a slab in our DFT code, 7 runs (48 to 160 atoms): 121 to 909 s each on 16 vCPUs (Intel Xeon).", "r²SCAN+rVV10 single point of a slab in our DFT code, 3 runs (160 atoms): 388 to 518 s each on 60 vCPUs (AMD EPYC, Intel Xeon).", "r²SCAN+rVV10 single point of a slab in our DFT code, 4 runs (48 to 112 atoms): 144 to 246 s each on 16 vCPUs (Intel Xeon)."]}